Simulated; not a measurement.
{"material": "P3₁21 GeO₂(10-10) on Cmcm Ta₃N₅(110)", "family": "junctions of semiconductors and insulators", "design": {"substrate": "Ta3N5", "film": "GeO2 P3_121", "fit": 1}, "method": "One abrupt interface between two stoichiometric slabs in vacuum, at 0 K, with the film strained to the substrate. Indices are on the axes of each space group's standard setting. Each crystal was relaxed beforehand in r²SCAN+rVV10 in VASP. The learned potential PET-MAD ranked its faces and endings, and with D3 chose the arrangement, and but for magnetic metals and some other magnets set the film's thinning and inner displacements and each slab's far face, which DFT holds as they are. r²SCAN+rVV10 in our DFT code (PAW, 480 eV, dipole correction) relaxed up to 6 Å on each side of the interface, and the same atoms of each slab alone, for up to three pairs of endings. The values are those of the pair with the highest work of separation less the cost of its two cuts, which is the potential's less what the bare slabs gain in DFT. Band edges are those of the unstrained bulk crystals in HSE06, plus any spin–orbit shift from r²SCAN in VASP, lined up by the atoms' potentials in each slab's middle, and followed to the interface along any field there.", "check_against_measurements": {"summary": "The valence offsets were compared with published measurements on 103 pairs, whatever face was measured, and the conduction offsets on 40, many of them derived from measured gaps. They were 0.91 and 0.93 eV off (root mean square). Half of the valence offsets were within 0.38 eV, but 19 missed by over 1 eV, and the worst by 3.9 eV. Sorted afterwards, those with a face that is said to be made neutral by a partly filled plane, or with a warning of a field, did no better than predicting no change, and those with a gap of over 6 eV were about 1.2 eV off. The work and the dipole are unchecked. About a fifth of the library was added after this comparison: most of its magnets, ordered alloys and semimetals, every crystal of over 24 atoms, and those with Pr, Nd or a noble gas.", "properties": {"valence offset": {"bar": "missed, with a mean error in a change of 0.92 eV, against a bar of 0.35 and 1.76 for predicting no change", "least_change_taken_as_resolved": "0.95 eV"}, "conduction offset": {"bar": "missed, with a mean error in a change of 0.70 eV, against a bar of 0.35 and 1.42 for predicting no change", "least_change_taken_as_resolved": "0.95 eV"}}}, "known_limit": "Our DFT code often warns that a k-mesh, which is shifted off Γ, lacks the crystal's symmetry. For 107 bulk crystals with that warning, the HSE06 gaps were within 0.1 eV of VASP's. Its effect on the slabs is untested.", "warnings": ["Nothing tests how far the two crystals would react in time, or whether this interface could be grown. Other faces, endings or oxygen contents can give very different values."], "caution": "Some of these results are doubtful; see the notes after them.", "substrate": {"formula": "Ta3N5", "space_group": "Cmcm", "lattice_lengths_A": [3.874, 10.24, 10.272], "face": "(110)", "cells_in_the_ending": 1, "outer_planes_before_relaxing": "N₃, Ta₃ at 0.6 Å, N₂ at 0.9 Å, N₂ at 1.3 Å", "on_the_relaxed_bare_face": "each element's outermost atom lies at a depth of 0.0 Å for N and 0.5 Å for Ta", "hse06_gap_eV": 2.24, "r2scan_rvv10_gap_without_spin_orbit_coupling_eV": 1.58, "spin_orbit_coupling_included": true, "bare_ionisation_energy_eV": 6.24, "bare_electron_affinity_eV": 4.01}, "film": {"formula": "GeO2", "space_group": "P3_121", "lattice_lengths_A": [4.927, 4.927, 5.651], "face": "(10-10)", "cells_in_the_ending": 1, "outer_planes_before_relaxing": "O, GeO at 0.5 Å, GeO at 1.2 Å, O at 1.6 Å", "on_the_relaxed_bare_face": "each element's outermost atom lies at a depth of 0.0 Å for O and 0.8 Å for Ge", "note": "The lattice lengths are the unstrained crystal's, and the bare levels the strained film's.", "hse06_gap_eV": 5.43, "r2scan_rvv10_gap_without_spin_orbit_coupling_eV": 4.14, "spin_orbit_coupling_included": true, "bare_ionisation_energy_eV": 9.51, "bare_electron_affinity_eV": 4.07}, "fit": "2 cells of GeO₂(10-10) on 1 of Ta₃N₅(110), with [0001] along [1-10], in 56.2 Å² and 202 atoms; the film is strained by +4.2% and −3.1% in the plane and +0.4% along its normal", "values": {"valence_offset_eV": -2.44, "conduction_offset_eV": 0.75, "work_of_separation_J_per_m2": 2.18, "shortest_distance_across_A": 1.82, "interface_dipole_eV": 0.82, "alignment": "straddling (type I), with the lower conduction edge in Ta₃N₅ and the higher valence edge in Ta₃N₅"}, "standard_errors": {}, "definitions": {"valence_offset_eV": "The film's valence edge less the substrate's.", "conduction_offset_eV": "The film's conduction edge less the substrate's.", "work_of_separation_J_per_m2": "The energy to part the interface into two relaxed slabs, with the film still strained.", "shortest_distance_across_A": "The shortest distance between an atom of the substrate and one of the film.", "interface_dipole_eV": "How far joining raises the film's levels against the substrate's, from where a common vacuum level puts them."}, "search": ["the learned potential PET-MAD, with D3's dispersion, relaxed 32 placings of 2 pairs of endings, and has a work of separation of 2.20 J/m² for this one", "Ta₃N₅ ends, before relaxing and in one cell of its face, in N₃, Ta₃ at 0.6 Å, N₂ at 0.9 Å, N₂ at 1.3 Å", "GeO₂ ends, before relaxing and in one cell of its face, in O, GeO at 0.5 Å, GeO at 1.2 Å, O at 1.6 Å", "GeO₂ is chiral, and the search may have laid it in either hand"], "other_endings": ["in the same DFT with GeO₂ ending in O, Ge at 0.4 Å, O at 0.7 Å, O at 1.7 Å, which ranks 0.58 J/m² behind: valence offset −2.50 eV, conduction offset +0.70 eV, dipole +1.02 eV and work of separation 1.45 J/m², with a bare ionisation energy of 9.76 eV for GeO₂ and Ge–N nearest across (its joined cell's furthest atom, of O, moved 0.97 Å; less sure, for a rearranged bare slab)"], "bonding": "shortest distance across 1.82 Å (Ge–N, the film's atom first); contacts within 1.17 times their covalent radii and 0.7 Å of both atoms' shortest: Ge–N 3.6 per nm² at 1.82–1.83 Å, O–Ta 3.6 per nm² at 1.90–1.91 Å", "structure": {"cell_A": [[5.474, 0.0, 0.0], [0.0, 10.272, 0.0], [0.0, 0.0, 60.48]], "symbols": "N N N Ta Ta Ta N N N N Ta Ta Ta N N N N N N Ta Ta Ta N N N N Ta Ta Ta N N N N N N Ta Ta Ta N N N N Ta Ta Ta N N N N N N Ta Ta Ta N N N N Ta Ta Ta N N N N N N Ta Ta Ta N N N N Ta Ta Ta N N N N N N Ta Ta Ta N N N N Ta Ta Ta N N N N N N Ta Ta Ta N N N N Ta Ta Ta N N N O Ge O O O Ge Ge O O O Ge O O O Ge Ge O O O Ge O O O Ge Ge O O O Ge O O O Ge Ge O O O Ge O O O Ge Ge O O O Ge O O O Ge Ge O O O Ge O O O Ge Ge O O O Ge O O O Ge Ge O O O Ge O O O Ge Ge O O O Ge O O O Ge Ge O O", "substrate_atoms": 112, "positions_from_the_learned_potential_A": [[0.02, 9.51, 7.0], [0.02, 5.9, 7.0], [0.72, 2.57, 7.3], [0.86, 7.7, 7.53], [1.36, 4.5, 7.72], [1.37, 0.64, 7.72], [2.43, 9.01, 7.83], [2.42, 6.4, 7.84], [3.3, 1.21, 8.2], [3.3, 3.93, 8.19], [4.07, 5.76, 8.48], [4.07, 9.65, 8.48], [4.64, 2.57, 8.75], [5.16, 7.7, 9.02], [0.37, 0.75, 9.29], [0.37, 4.38, 9.28], [3.91, 9.51, 10.59], [3.91, 5.9, 10.59], [4.57, 2.57, 10.85], [4.96, 7.7, 11.05], [0.09, 4.53, 11.28], [0.09, 0.61, 11.28], [0.92, 9.05, 11.63], [0.92, 6.36, 11.63], [1.83, 1.22, 11.9], [1.83, 3.91, 11.9], [2.66, 5.75, 12.21], [2.66, 9.66, 12.21], [3.27, 2.57, 12.44], [3.65, 7.7, 12.59], [4.33, 0.76, 12.84], [4.33, 4.38, 12.84], [2.53, 9.52, 14.23], [2.53, 5.89, 14.23], [3.21, 2.57, 14.49], [3.6, 7.7, 14.64], [4.2, 4.52, 14.87], [4.2, 0.62, 14.87], [5.03, 9.05, 15.18], [5.03, 6.36, 15.18], [0.46, 1.22, 15.52], [0.46, 3.91, 15.52], [1.29, 5.75, 15.83], [1.29, 9.66, 15.83], [1.89, 2.57, 16.06], [2.28, 7.7, 16.21], [2.96, 0.76, 16.47], [2.96, 4.38, 16.47], [1.16, 9.52, 17.86], [1.16, 5.89, 17.86], [1.84, 2.57, 18.12], [2.23, 7.7, 18.26], [2.83, 4.52, 18.49], [2.83, 0.62, 18.49], [3.66, 9.05, 18.8], [3.66, 6.36, 18.8], [4.56, 1.22, 19.14], [4.56, 3.91, 19.14], [5.39, 5.75, 19.46], [5.39, 9.66, 19.46], [0.52, 2.57, 19.69], [0.91, 7.7, 19.83], [1.59, 0.76, 20.09], [1.59, 4.38, 20.09], [5.26, 9.52, 21.48], [5.26, 5.89, 21.48], [0.47, 2.57, 21.74], [0.86, 7.7, 21.88], [1.46, 4.52, 22.11], [1.46, 0.62, 22.11], [2.29, 9.05, 22.43], [2.29, 6.36, 22.43], [3.19, 1.22, 22.77], [3.19, 3.91, 22.77], [4.02, 5.75, 23.08], [4.02, 9.66, 23.08], [4.63, 2.57, 23.31], [5.01, 7.7, 23.46], [0.22, 0.76, 23.71], [0.22, 4.38, 23.71], [3.89, 9.52, 25.1], [3.89, 5.89, 25.1], [4.58, 2.57, 25.36], [4.96, 7.7, 25.51], [0.09, 4.52, 25.74], [0.09, 0.62, 25.74], [0.93, 9.05, 26.0], [0.91, 6.36, 26.08], [1.81, 1.23, 26.38], [1.82, 3.91, 26.37], [2.64, 5.75, 26.72], [2.65, 9.68, 26.64], [3.27, 2.57, 26.98], [3.61, 7.7, 27.04], [4.32, 0.78, 27.33], [4.33, 4.35, 27.37], [2.48, 9.57, 28.64], [2.52, 5.85, 28.72], [3.17, 2.54, 29.07], [3.59, 7.68, 29.08], [4.2, 4.53, 29.4], [4.24, 0.59, 29.38], [5.07, 9.04, 29.43], [5.0, 6.34, 29.68], [0.44, 1.17, 30.11], [0.46, 3.91, 30.05], [1.32, 5.86, 30.4], [1.38, 9.51, 30.17], [1.77, 2.56, 30.61], [2.19, 7.76, 30.53], [2.99, 0.45, 31.03], [2.9, 4.49, 31.08], [3.48, 8.3, 53.48], [2.4, 3.51, 52.34], [0.88, 7.86, 52.05], [2.55, 4.73, 51.08], [5.26, 5.63, 50.76], [0.32, 7.27, 50.51], [3.97, 4.72, 50.04], [4.45, 8.19, 49.88], [1.67, 7.35, 49.4], [3.5, 5.33, 48.48], [2.11, 6.31, 48.08], [0.76, 5.26, 47.74], [2.56, 7.32, 46.75], [5.27, 8.1, 46.44], [0.28, 4.62, 46.19], [3.96, 7.19, 45.71], [4.47, 5.54, 45.45], [1.67, 4.74, 45.14], [3.5, 7.84, 44.15], [2.13, 3.72, 43.8], [0.76, 7.84, 43.45], [2.56, 4.75, 42.46], [5.27, 5.53, 42.16], [0.28, 7.19, 41.91], [3.96, 4.62, 41.42], [4.47, 8.11, 41.17], [1.67, 7.31, 40.86], [3.5, 5.27, 39.87], [2.13, 6.29, 39.52], [0.76, 5.27, 39.17], [2.56, 7.32, 38.18], [5.27, 8.1, 37.87], [0.28, 4.62, 37.62], [3.96, 7.2, 37.14], [4.49, 5.56, 36.86], [1.73, 4.73, 36.67], [3.44, 7.84, 35.6], [2.12, 3.65, 35.38], [0.66, 7.7, 34.67], [2.21, 4.62, 33.95], [3.84, 6.6, 33.08], [5.38, 7.39, 33.12], [3.46, 4.9, 32.79], [5.11, 8.95, 32.28], [0.9, 6.28, 32.21], [3.48, 3.16, 53.48], [2.4, 8.65, 52.34], [0.88, 2.72, 52.05], [2.55, 9.87, 51.08], [5.26, 0.5, 50.76], [0.32, 2.13, 50.51], [3.97, 9.86, 50.04], [4.45, 3.05, 49.88], [1.67, 2.22, 49.4], [3.5, 0.19, 48.48], [2.11, 1.17, 48.08], [0.76, 0.12, 47.74], [2.56, 2.18, 46.75], [5.27, 2.96, 46.44], [0.28, 9.75, 46.19], [3.96, 2.05, 45.71], [4.47, 0.41, 45.45], [1.67, 9.87, 45.14], [3.5, 2.7, 44.15], [2.13, 8.86, 43.8], [0.76, 2.7, 43.45], [2.56, 9.89, 42.46], [5.27, 0.4, 42.16], [0.28, 2.05, 41.91], [3.96, 9.76, 41.42], [4.47, 2.98, 41.17], [1.67, 2.17, 40.86], [3.5, 0.13, 39.87], [2.13, 1.16, 39.52], [0.76, 0.14, 39.17], [2.56, 2.18, 38.18], [5.27, 2.96, 37.87], [0.28, 9.75, 37.62], [3.98, 2.04, 37.17], [4.42, 0.38, 36.94], [1.55, 9.81, 36.39], [3.58, 2.76, 35.64], [2.03, 8.73, 35.1], [0.81, 2.5, 35.15], [2.47, 9.52, 33.59], [4.55, 1.1, 33.51], [0.13, 2.45, 33.55], [3.76, 10.14, 32.59], [4.87, 3.96, 33.13], [1.51, 2.32, 32.47]], "relaxed_positions_A": [[0.02, 9.51, 7.0], [0.02, 5.9, 7.0], [0.72, 2.57, 7.3], [0.86, 7.7, 7.53], [1.36, 4.5, 7.72], [1.37, 0.64, 7.72], [2.43, 9.01, 7.83], [2.42, 6.4, 7.84], [3.3, 1.21, 8.2], [3.3, 3.93, 8.19], [4.07, 5.76, 8.48], [4.07, 9.65, 8.48], [4.64, 2.57, 8.75], [5.16, 7.7, 9.02], [0.37, 0.75, 9.29], [0.37, 4.38, 9.28], [3.91, 9.51, 10.59], [3.91, 5.9, 10.59], [4.57, 2.57, 10.85], [4.96, 7.7, 11.05], [0.09, 4.53, 11.28], [0.09, 0.61, 11.28], [0.92, 9.05, 11.63], [0.92, 6.36, 11.63], [1.83, 1.22, 11.9], [1.83, 3.91, 11.9], [2.66, 5.75, 12.21], [2.66, 9.66, 12.21], [3.27, 2.57, 12.44], [3.65, 7.7, 12.59], [4.33, 0.76, 12.84], [4.33, 4.38, 12.84], [2.53, 9.52, 14.23], [2.53, 5.89, 14.23], [3.21, 2.57, 14.49], [3.6, 7.7, 14.64], [4.2, 4.52, 14.87], [4.2, 0.62, 14.87], [5.03, 9.05, 15.18], [5.03, 6.36, 15.18], [0.46, 1.22, 15.52], [0.46, 3.91, 15.52], [1.29, 5.75, 15.83], [1.29, 9.66, 15.83], [1.89, 2.57, 16.06], [2.28, 7.7, 16.21], [2.96, 0.76, 16.47], [2.96, 4.38, 16.47], [1.16, 9.52, 17.86], [1.16, 5.89, 17.86], [1.84, 2.57, 18.12], [2.23, 7.7, 18.26], [2.83, 4.52, 18.49], [2.83, 0.62, 18.49], [3.66, 9.05, 18.8], [3.66, 6.36, 18.8], [4.56, 1.22, 19.14], [4.56, 3.91, 19.14], [5.39, 5.75, 19.46], [5.39, 9.66, 19.46], [0.52, 2.57, 19.69], [0.91, 7.7, 19.83], [1.59, 0.76, 20.09], [1.59, 4.38, 20.09], [5.26, 9.52, 21.48], [5.26, 5.89, 21.48], [0.47, 2.57, 21.74], [0.86, 7.7, 21.88], [1.46, 4.52, 22.11], [1.46, 0.62, 22.11], [2.29, 9.05, 22.43], [2.29, 6.36, 22.43], [3.19, 1.22, 22.77], [3.19, 3.91, 22.77], [4.02, 5.75, 23.08], [4.02, 9.66, 23.08], [4.63, 2.57, 23.31], [5.01, 7.7, 23.46], [0.22, 0.76, 23.71], [0.22, 4.38, 23.71], [3.89, 9.52, 25.1], [3.89, 5.89, 25.1], [4.58, 2.57, 25.36], [4.96, 7.7, 25.51], [0.09, 4.52, 25.74], [0.09, 0.62, 25.74], [0.92, 9.05, 26.03], [0.91, 6.36, 26.07], [1.82, 1.24, 26.37], [1.82, 3.91, 26.39], [2.64, 5.74, 26.72], [2.64, 9.68, 26.64], [3.27, 2.57, 26.97], [3.6, 7.71, 27.04], [4.33, 0.78, 27.34], [4.34, 4.35, 27.37], [2.51, 9.59, 28.64], [2.54, 5.85, 28.73], [3.19, 2.55, 29.07], [3.63, 7.69, 29.07], [4.21, 4.53, 29.4], [4.26, 0.61, 29.38], [5.08, 9.05, 29.46], [5.04, 6.34, 29.65], [0.49, 1.18, 30.07], [0.48, 3.93, 30.06], [1.34, 5.87, 30.39], [1.42, 9.51, 30.17], [1.78, 2.58, 30.6], [2.24, 7.76, 30.52], [3.03, 0.46, 31.04], [2.94, 4.5, 31.09], [3.51, 8.28, 53.47], [2.43, 3.49, 52.32], [0.91, 7.84, 52.04], [2.58, 4.72, 51.07], [5.29, 5.62, 50.75], [0.35, 7.25, 50.5], [4.0, 4.7, 50.03], [4.48, 8.17, 49.87], [1.7, 7.34, 49.39], [3.53, 5.31, 48.47], [2.14, 6.29, 48.07], [0.79, 5.24, 47.73], [2.59, 7.3, 46.73], [5.3, 8.08, 46.43], [0.31, 4.6, 46.18], [3.99, 7.17, 45.69], [4.5, 5.52, 45.44], [1.7, 4.72, 45.13], [3.53, 7.82, 44.14], [2.16, 3.71, 43.79], [0.79, 7.82, 43.44], [2.59, 4.73, 42.45], [5.3, 5.51, 42.14], [0.31, 7.17, 41.89], [3.99, 4.6, 41.41], [4.5, 8.09, 41.16], [1.7, 7.29, 40.84], [3.53, 5.25, 39.86], [2.16, 6.27, 39.51], [0.79, 5.25, 39.16], [2.59, 7.3, 38.17], [5.3, 8.08, 37.86], [0.31, 4.6, 37.61], [3.99, 7.18, 37.12], [4.53, 5.54, 36.84], [1.77, 4.72, 36.68], [3.48, 7.84, 35.59], [2.15, 3.65, 35.37], [0.68, 7.68, 34.7], [2.23, 4.64, 33.96], [3.86, 6.6, 33.09], [5.41, 7.39, 33.14], [3.48, 4.91, 32.79], [5.13, 8.96, 32.33], [0.93, 6.3, 32.21], [3.51, 3.15, 53.47], [2.43, 8.63, 52.32], [0.91, 2.7, 52.04], [2.58, 9.85, 51.07], [5.29, 0.48, 50.75], [0.35, 2.11, 50.5], [4.0, 9.84, 50.03], [4.48, 3.03, 49.87], [1.7, 2.2, 49.39], [3.53, 0.17, 48.47], [2.14, 1.15, 48.07], [0.79, 0.11, 47.73], [2.59, 2.16, 46.73], [5.3, 2.95, 46.43], [0.31, 9.74, 46.18], [3.99, 2.04, 45.69], [4.5, 0.39, 45.44], [1.7, 9.85, 45.13], [3.53, 2.68, 44.14], [2.16, 8.84, 43.79], [0.79, 2.68, 43.44], [2.59, 9.87, 42.45], [5.3, 0.38, 42.14], [0.31, 2.03, 41.89], [3.99, 9.74, 41.41], [4.5, 2.96, 41.16], [1.7, 2.15, 40.84], [3.53, 0.11, 39.86], [2.16, 1.14, 39.51], [0.79, 0.12, 39.16], [2.59, 2.16, 38.17], [5.3, 2.95, 37.86], [0.31, 9.74, 37.61], [4.01, 2.02, 37.15], [4.45, 0.36, 36.93], [1.59, 9.8, 36.4], [3.61, 2.75, 35.63], [2.05, 8.71, 35.1], [0.84, 2.5, 35.16], [2.47, 9.52, 33.6], [4.55, 1.11, 33.53], [0.14, 2.46, 33.56], [3.78, 10.14, 32.6], [4.9, 3.99, 33.19], [1.52, 2.33, 32.47]], "largest_force_eV_per_A": 0.058}, "notes_on_the_results": {"warnings": ["The joined cell has rearranged, moving an atom of O in GeO₂ by 1.9 Å, and another search could end elsewhere.", "Alone, the slab of GeO₂ has rearranged, moving an atom of O by 2.4 Å. Its bare levels are that slab's, and the work is measured against it."]}, "run_times": ["structure search with the learned potential PET-MAD and D3 (202 atoms): 667 s on 16 vCPUs (AMD EPYC).", "r²SCAN+rVV10 potentials and edges of a bulk crystal in our DFT code, 2 runs (9 to 16 atoms): 4 to 6 s each on 16 vCPUs (AMD EPYC).", "HSE06 band edges of a bulk crystal in our DFT code, 2 runs (9 to 16 atoms): 9 to 13 s each on 16 vCPUs (AMD EPYC).", "r²SCAN+rVV10 relaxation of a slab in our DFT code, 5 runs (90 to 202 atoms): 69 to 953 s each on 16 vCPUs (AMD EPYC).", "r²SCAN+rVV10 single point of a slab in our DFT code, 5 runs (90 to 202 atoms): 35 to 187 s each on 16 vCPUs (AMD EPYC)."]}